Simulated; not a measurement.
{"series": "Reactions with CH3OH in the gas: protolysis, by its H–CH3O, at a precursor's Me-amd", "what_changes": "the precursor, which may be a fragment of one or the product of its earlier exchanges, and may never have been made", "about": "These values are gathered from the members' own records, and the series may have further members that aren't given here. A pair of members is compared in the methods that have both. The methods disagree on it if two put it in opposite orders, each by more than any stated margin, and it's otherwise too close to tell if one is within that margin. Signs are counted likewise. A percentage is null where the mean size is within the margin. Agreement between methods doesn't show that they're right.", "quantities": [{"quantity": "the reaction's enthalpy at 298 K, in kJ/mol", "methods_and_checks": ["Single points in def2-TZVPD in PySCF, on ωB97X-D3(BJ) structures (or in a few cases ωB97X-V's) that the learned potential OrbMol-v2 proposed, with harmonic thermal terms. Each is one reaction of free molecules in the gas, which was listed by rule, and the pair may react faster in another way. Against measurements on small molecules, ωB97M-V missed three of our five marks. Its reaction enthalpies are off by 7 kJ/mol on average (8%) in 27 cases with no transition metal, which passed, and by 20 (24%) in 14 with one, which missed. Its 16 rates of abstraction are off threefold on average, which passed. Its 12 other rates are off twentyfold, and their changes between like cases by 106%, which missed. The worst are its only two of transition metals: Ti(NMe2)4 with NH3 is ten million times too slow, for no known reason, and Fe(CO)4 with H2, which changes spin, 20,000 times too fast. Its 20 activation energies are off by 7 kJ/mol (42%), which missed. In that order CCSD(T), which lacks that Ti case, is off by 6%, 16%, elevenfold, eightfold and 21%. Four more cases have no calculated rate. Nearly all the rates are of silanes and germanes, and none is of Mo, W, Ru, Rh or Ir, nor of an exchange between centres, a silylation, an addition to an oxo or a transfer of O."], "members": [{"member": "Co(Me-amd)2 + CH3OH → Co(Me-amd)(CH3O) + HMe-amd (Me-amd is N,N'-dimethylacetamidinate, C4H9N2) (Co(Me-amd)2 as a quartet) (Co(Me-amd)(CH3O) as a quartet)", "ωB97M-V": 54.3, "PW6B95-D3(BJ)": 52.8, "PBE0-D3(BJ)": 53.9, "r²SCAN-D4": 44.0}, {"member": "Cu(Me-amd) + CH3OH → Cu(CH3O) + HMe-amd (Me-amd is N,N'-dimethylacetamidinate, C4H9N2)", "note": "Its own record has doubts.", "ωB97M-V": 53.2, "PW6B95-D3(BJ)": 54.9, "PBE0-D3(BJ)": 53.5, "r²SCAN-D4": 47.1}, {"member": "Ir(Me-amd)(CO)2 + CH3OH → Ir(CH3O)(CO)2 + HMe-amd (Me-amd is N,N'-dimethylacetamidinate, C4H9N2)", "ωB97M-V": 128.9, "PW6B95-D3(BJ)": 123.6, "PBE0-D3(BJ)": 125.8, "r²SCAN-D4": 112.0}, {"member": "Ni(Me-amd)2 + CH3OH → Ni(Me-amd)(CH3O) + HMe-amd (Me-amd is N,N'-dimethylacetamidinate, C4H9N2) (Ni(Me-amd)(CH3O) as a triplet)", "note": "Its own record has doubts.", "ωB97M-V": 59.1, "PW6B95-D3(BJ)": 59.8, "PBE0-D3(BJ)": 53.8, "r²SCAN-D4": 64.5}, {"member": "Rh(Me-amd)(CO)2 + CH3OH → Rh(CH3O)(CO)2 + HMe-amd (Me-amd is N,N'-dimethylacetamidinate, C4H9N2)", "note": "Its own record has doubts.", "ωB97M-V": 101.1, "PW6B95-D3(BJ)": 99.2, "PBE0-D3(BJ)": 102.3, "r²SCAN-D4": 98.2}, {"member": "Ru(Me-amd)2(CO)2 + CH3OH → Ru(Me-amd)(CH3O)(CO)2 + HMe-amd (Me-amd is N,N'-dimethylacetamidinate, C4H9N2)", "ωB97M-V": 115.3, "PW6B95-D3(BJ)": 109.3, "PBE0-D3(BJ)": 109.6, "r²SCAN-D4": 93.1}, {"member": "Sc(Me-amd)3 + CH3OH → Sc(Me-amd)2(CH3O) + HMe-amd (Me-amd is N,N'-dimethylacetamidinate, C4H9N2)", "note": "Its own record has doubts.", "ωB97M-V": 6.2, "PW6B95-D3(BJ)": 0.9, "PBE0-D3(BJ)": 2.7, "r²SCAN-D4": 1.8}, {"member": "Sc(Me-amd)Cp2 + CH3OH → Sc(CH3O)Cp2 + HMe-amd (Me-amd is N,N'-dimethylacetamidinate, C4H9N2) (Cp is cyclopentadienyl, C5H5)", "note": "Its own record has doubts.", "ωB97M-V": 35.0, "PW6B95-D3(BJ)": 33.2, "PBE0-D3(BJ)": 35.2, "r²SCAN-D4": 29.7}], "agreement": {"margin": 4.0, "all methods": {"on_each_member's_sign": {"agree": 7, "disagree": 0, "too_close_to_tell": 1}, "on_each_pair's_order": {"agree": 24, "disagree": 1, "too_close_to_tell": 3}}, "PW6B95-D3(BJ) against ωB97M-V": {"on_each_member's_sign": {"agree": 7, "disagree": 0, "too_close_to_tell": 1}, "on_each_pair's_order": {"agree": 27, "disagree": 0, "too_close_to_tell": 1}, "mean_difference": -2.43, "mean_absolute_difference_as_percent_of_the_mean_size": 4.4, "mean_absolute_difference_in_changes_between_members_as_percent_of_their_mean_size": 6.8}, "PBE0-D3(BJ) against ωB97M-V": {"on_each_member's_sign": {"agree": 7, "disagree": 0, "too_close_to_tell": 1}, "on_each_pair's_order": {"agree": 25, "disagree": 0, "too_close_to_tell": 3}, "mean_difference": -2.04, "mean_absolute_difference_as_percent_of_the_mean_size": 3.6, "mean_absolute_difference_in_changes_between_members_as_percent_of_their_mean_size": 6.4}, "r²SCAN-D4 against ωB97M-V": {"on_each_member's_sign": {"agree": 7, "disagree": 0, "too_close_to_tell": 1}, "on_each_pair's_order": {"agree": 26, "disagree": 1, "too_close_to_tell": 1}, "mean_difference": -7.84, "mean_absolute_difference_as_percent_of_the_mean_size": 13.3, "mean_absolute_difference_in_changes_between_members_as_percent_of_their_mean_size": 20.0}}}, {"quantity": "the enthalpy of the fastest path's highest saddle over the free reactants at 298 K, in kJ/mol", "methods_and_checks": ["Single points in def2-TZVPD in PySCF, on ωB97X-D3(BJ) structures (or in a few cases ωB97X-V's) that the learned potential OrbMol-v2 proposed, with harmonic thermal terms. Each is one reaction of free molecules in the gas, which was listed by rule, and the pair may react faster in another way. Against measurements on small molecules, ωB97M-V missed three of our five marks. Its reaction enthalpies are off by 7 kJ/mol on average (8%) in 27 cases with no transition metal, which passed, and by 20 (24%) in 14 with one, which missed. Its 16 rates of abstraction are off threefold on average, which passed. Its 12 other rates are off twentyfold, and their changes between like cases by 106%, which missed. The worst are its only two of transition metals: Ti(NMe2)4 with NH3 is ten million times too slow, for no known reason, and Fe(CO)4 with H2, which changes spin, 20,000 times too fast. Its 20 activation energies are off by 7 kJ/mol (42%), which missed. In that order CCSD(T), which lacks that Ti case, is off by 6%, 16%, elevenfold, eightfold and 21%. Four more cases have no calculated rate. Nearly all the rates are of silanes and germanes, and none is of Mo, W, Ru, Rh or Ir, nor of an exchange between centres, a silylation, an addition to an oxo or a transfer of O."], "members": [{"member": "Rh(Me-amd)(CO)2 + CH3OH → Rh(CH3O)(CO)2 + HMe-amd (Me-amd is N,N'-dimethylacetamidinate, C4H9N2)", "note": "Its own record has doubts.", "ωB97M-V": 15.0, "PW6B95-D3(BJ)": 19.9, "PBE0-D3(BJ)": 16.8, "r²SCAN-D4": 9.7}, {"member": "Ru(Me-amd)2(CO)2 + CH3OH → Ru(Me-amd)(CH3O)(CO)2 + HMe-amd (Me-amd is N,N'-dimethylacetamidinate, C4H9N2)", "ωB97M-V": 29.5, "PW6B95-D3(BJ)": 34.3, "PBE0-D3(BJ)": 28.7, "r²SCAN-D4": 17.4}, {"member": "Sc(Me-amd)3 + CH3OH → Sc(Me-amd)2(CH3O) + HMe-amd (Me-amd is N,N'-dimethylacetamidinate, C4H9N2)", "note": "Its own record has doubts.", "ωB97M-V": -50.8, "PW6B95-D3(BJ)": -46.5, "PBE0-D3(BJ)": -52.6, "r²SCAN-D4": -61.0}, {"member": "Sc(Me-amd)Cp2 + CH3OH → Sc(CH3O)Cp2 + HMe-amd (Me-amd is N,N'-dimethylacetamidinate, C4H9N2) (Cp is cyclopentadienyl, C5H5)", "note": "Its own record has doubts.", "ωB97M-V": -15.8, "PW6B95-D3(BJ)": -14.9, "PBE0-D3(BJ)": -12.0, "r²SCAN-D4": -19.3}], "agreement": {"margin": 4.0, "all methods": {"on_each_member's_sign": {"agree": 4, "disagree": 0}, "on_each_pair's_order": {"agree": 6, "disagree": 0}}, "PW6B95-D3(BJ) against ωB97M-V": {"on_each_member's_sign": {"agree": 4, "disagree": 0}, "on_each_pair's_order": {"agree": 6, "disagree": 0}, "mean_difference": 3.72, "mean_absolute_difference_as_percent_of_the_mean_size": 13.4, "mean_absolute_difference_in_changes_between_members_as_percent_of_their_mean_size": 4.6}, "PBE0-D3(BJ) against ωB97M-V": {"on_each_member's_sign": {"agree": 4, "disagree": 0}, "on_each_pair's_order": {"agree": 6, "disagree": 0}, "mean_difference": 0.75, "mean_absolute_difference_as_percent_of_the_mean_size": 7.4, "mean_absolute_difference_in_changes_between_members_as_percent_of_their_mean_size": 7.1}, "r²SCAN-D4 against ωB97M-V": {"on_each_member's_sign": {"agree": 4, "disagree": 0}, "on_each_pair's_order": {"agree": 6, "disagree": 0}, "mean_difference": -7.78, "mean_absolute_difference_as_percent_of_the_mean_size": 28.0, "mean_absolute_difference_in_changes_between_members_as_percent_of_their_mean_size": 11.3}}}]}